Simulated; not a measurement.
{"step": "Si–H → H in one of that atom's back bonds", "site": "a dangling bond on Si, backed by three Si (a centre of the Pb family)", "place": "0.9 Å into the Si from interface 1, Si(001) under Si₄O₅N₂", "stack": "Si₄O₅N₂ on Si(001)", "series": ["H that leaves one passivated site, to end in a back bond (at H119, a dangling bond on Si, backed by three Si (a centre of the Pb family)) in a stack of Si₄O₅N₂ on Si(001), by the charge", "the step X–H → H in one of that atom's back bonds (X is the site's own atom), at the dangling bonds in a stack of Si₄O₅N₂ on Si(001)"], "model": "The clean cell has 236 atoms and is 11.5 × 11.5 Å in the plane. It repeats 18 Å of Si and 11 Å of amorphous Si₄O₅N₂, with no vacuum. In the plane the Si has r²SCAN's lattice constant (a = 5.444 Å). The film is one small, fully bonded network of about 2.4 g/cm³, which stands in for the glass. The channel's atoms with one, two and three bonds to O or N number 4, 4 and 1 at interface 1, and 4, 5 and 3 at interface 2. The cell is one of 48 networks that were annealed by switching bonds under a model of springs, with six H atoms on chosen sorts of site. The learned potential PET-MAD relaxed the lowest, and r²SCAN chose among eight for a low energy, a clean gap, a small field in the channel and a usual density. The cell was aged until 47 anneals and pushes with PET-MAD proposed nothing that r²SCAN put 0.01 eV lower. r²SCAN then relaxed its atoms and its period. A real interface has many local structures, and this is only one.", "method": "Plane-wave PAW DFT, with waves that fade out about a cutoff of 510 eV and end at 561, the one k-point (¼, ¼, ¼) and 0.01 eV of Gaussian smearing. A model of springs sketched routes for this step, with its possible partners and the sides from which they meet. PET-MAD and another learned potential followed those, and proposed 3 routes. The meta-GGA r²SCAN took a single point at each one's top, and relaxed the ends of each, with all atoms free in a fixed lattice.", "no_result": "No barrier could be calculated, as no route that was tried had both two stable ends and a converged band.", "each_route_in_r²SCAN": ["Its end relaxed to the start's bonds, or most of the way.", "Its end relaxed to the start's bonds, or most of the way.", "Its end relaxed to the start's bonds, or most of the way."], "what_one_route's_ends_relaxed_to_in_r²SCAN": {"start": [{"atom": "H237", "bonds_angstrom": {"Si112": 1.499}}, {"atom": "Si112", "bonds_angstrom": {"H237": 1.499, "Si103": 2.32, "Si104": 2.343, "Si118": 2.349}, "bond_angles_degrees": [95.1, 97.5, 100.0, 114.5, 117.9, 122.6]}, {"atom": "Si118", "bonds_angstrom": {"N139": 1.736, "N129": 1.784, "N134": 1.834, "Si112": 2.349}, "bond_angles_degrees": [100.9, 102.7, 106.5, 114.0, 115.0, 117.1]}], "end": [{"atom": "H237", "bonds_angstrom": {"Si112": 1.494}}, {"atom": "Si112", "bonds_angstrom": {"H237": 1.494, "Si103": 2.319, "Si104": 2.343, "Si118": 2.347}, "bond_angles_degrees": [95.6, 95.8, 101.3, 114.7, 117.7, 122.4]}, {"atom": "Si118", "bonds_angstrom": {"N139": 1.737, "N129": 1.799, "N134": 1.821, "Si112": 2.347}, "bond_angles_degrees": [99.9, 104.8, 106.1, 114.1, 114.8, 115.4]}]}, "run_times": ["r²SCAN relaxation (236 atoms): 60 s on 16 vCPUs (AMD EPYC).", "r²SCAN single point with a search for lower states in the DFT code (236 atoms): 93 s on 16 vCPUs (AMD EPYC).", "sketches of the reaction's routes from a model of springs: 4 s on 2 vCPUs (Intel Xeon).", "searches for saddles and their ends with a learned potential, and not DFT (236 atoms): 15 s on one shared H100.", "search of the reaction's routes with the learned potential PET-MAD (236 atoms): 623 s on 16 vCPUs (Intel Xeon).", "r²SCAN single point, 3 runs (236 atoms): 47 to 55 s each on 16 vCPUs (AMD EPYC, AMD EPYC 9755, Intel Xeon 6975P-C).", "r²SCAN relaxation of a reaction's end in the DFT code, 5 runs (236 atoms): 79 to 295 s each on 16 vCPUs (AMD EPYC, Intel Xeon, Intel Xeon 6975P-C)."]}